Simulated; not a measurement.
{"property": "nucleation of a metal on a surface: a small cluster, flat against heaped", "metal": "Ti", "atoms": 4, "substrate": "monolayer 1T-HfS₂", "series": ["Ti clusters on monolayer 1T-HfS₂, by the number of atoms", "Clusters of 4 atoms on monolayer 1T-HfS₂, by the metal", "Clusters of 4 Ti atoms, by the substrate"], "slab": "It's one free-standing layer. Its cell has 48 atoms.", "method": "Plane-wave PAW DFT, with a dipole correction, a 2×2 k-mesh and 0.03 eV of Gaussian smearing, from which the energies are extrapolated to none. r²SCAN+rVV10 (cutoff 450 eV) chose the structures. PBEsol (420 eV) and rev-vdW-DF2 (420 eV) relaxed those again wherever they give a value, with no wider search. Each of these has its own lattice constant. HSE06+D3(BJ) (420 eV) gives single points on r²SCAN+rVV10's structures. In the DFT code each final energy had a search for lower electronic states with collinear spins, which doesn't try every magnetic order. There is no spin–orbit, zero-point or thermal term, and no vibrations were calculated. The free atom is in each method's lowest state, which needn't be the real atom's.", "search": "The learned potentials PET-MAD-S v1.6.0 and PET-OMat-S v1.0.0 (with D3) and a third one relaxed 450 random, grown and altered starts, and any that split or came within 4.3 Å of its periodic image was dropped. r²SCAN+rVV10 at 450 eV on a 1×1 k-mesh shifted off Γ began to relax 17 of their low structures, and went on with 8, of which 6 had the full settings. A potential also chose some of the relaxations' steps, but every structure here ends on DFT's own forces (at most 0.06 eV/Å, or 0.08 in the other relaxed methods).", "definitions": "A cluster is heaped if an atom sits on top of others, or stands over 1.2 Å above one and clearly further from the slab, so an upright one counts. Any other is called flat, and can be tilted, puckered or even three-dimensional. Either may be a saddle. One under which a bond of the slab has parted counts apart, as reacted. Reactions, alloying and defects weren't searched for. But for their difference, the energies are of the lower of flat and heaped, and a positive binding is a gain.", "known_errors": "This method missed our own marks against measurements. In r²SCAN+rVV10, dimers' binding on metals had a median error of 47% (0.09 eV; always guessing the measured median gives 34%), too strong in 6 of 14, with the right sign in 10 of 11 changes over 0.1 eV. Lone atoms' binding, nearly all on metals, had a median error of 26% (0.53 eV; always guessing the measured median gives 15%), too strong in 21 of 26, with the right sign in 48 of 62 changes over 0.1 eV. Whether the flat cluster of six is the lower gave the observed wetting in 50 of 59 pairs, and wrongly said 'wets' in 9 and 'does not wet' in 0, while guessing that metals alone are wetted gets 50. No nitride, silica or passivated face was among these. A search of twice the effort from another seed, on 25 random pairs of this sort, ended over 0.1 eV lower for 8 of 129 structures and as much higher for 1 (by at most 1.2 eV, or 11% of that one's binding against free atoms). It found 6 forms that the first hadn't, and missed 3. With a denser mesh (and a metal one layer thicker) or a wider sheet, the binding per atom of 12 clusters of four against free atoms moved by at most 0.09 eV (2%). Heaped less flat moved by at most 0.11 eV (10% of its mean size), but for one case whose new search missed the lowest heap, by 2.0 eV.", "energies_eV": {"heaped less flat, for the whole cluster (positive if flat is lower)": {"r²SCAN+rVV10": 0.07, "PBEsol": 0.23, "rev-vdW-DF2": -0.11, "HSE06+D3(BJ)": 0.18}, "binding per atom, against lone adatoms": {"r²SCAN+rVV10": -0.28, "PBEsol": -0.3, "rev-vdW-DF2": -0.22, "HSE06+D3(BJ)": -0.26}, "binding of the last atom, against a lone adatom": {"r²SCAN+rVV10": -0.88, "PBEsol": -1.04, "rev-vdW-DF2": -0.82}, "energy per atom over the bulk metal": {"r²SCAN+rVV10": 1.01, "PBEsol": 0.79, "rev-vdW-DF2": 0.92}, "binding per atom, against free atoms": {"r²SCAN+rVV10": 3.86, "PBEsol": 5.03, "rev-vdW-DF2": 4.46, "HSE06+D3(BJ)": 3.74}, "binding against two clusters, of 2 and 2 atoms": {"r²SCAN+rVV10": -0.54, "PBEsol": -0.9, "rev-vdW-DF2": -0.65, "HSE06+D3(BJ)": -0.65}}, "agreement_on_the_sign": {"heaped less flat, for the whole cluster (positive if flat is lower)": "the methods disagree", "binding per atom, against lone adatoms": "all 4 methods agree"}, "structures_in_r²SCAN+rVV10": {"surface_cell_ang": [[14.53, 0.0], [7.27, 12.59]], "flat": {"shape": "planar", "raised_atoms": 0, "distances_between_neighbours_ang": [2.59, 3.2, 3.2, 3.29], "each_atom's_nearest_in_the_slab_ang": ["S 2.32, S 2.35, S 2.50", "S 2.30, S 2.33, S 2.45", "S 2.41, S 2.44, S 2.48", "S 2.31, S 2.33, S 2.43"], "heights_over_the_clean_slab's_highest_atom_but_H_ang": [1.07, 0.96, 1.37, 0.97], "largest_move_of_a_slab_atom_but_H_ang": 0.28, "bader_charge_e": 4.07, "atoms'_Hirshfeld_moments_muB": [0.9, -0.8, 2.0, 1.3], "moment_of_the_cell_muB": 4.0, "highest_filled_and_lowest_empty_level_on_the_mesh_from_the_vacuum_eV": [-4.1, -3.86], "binding_within_the_cluster_lifted_off_and_frozen_eV": 4.06, "binding_of_that_frozen_cluster_to_the_slab_eV": 11.39, "distance_to_its_periodic_image_ang": 9.0, "atoms_from_its_middle_ang": ["Ti 0.54 0.98 -0.02", "Ti -1.16 -1.73 -0.13", "Ti -1.52 2.53 0.28", "Ti 2.14 -1.79 -0.12"], "nearest_slab_atoms_ang": ["S -1.53 0.39 -0.96", "S 2.52 0.31 -1.02", "S 0.46 -3.16 -0.99", "S -3.26 3.41 -1.13", "S 4.08 -2.94 -1.01", "S 0.44 3.30 -0.95", "S -3.12 -2.92 -0.97", "Hf 0.41 -0.81 -2.40", "Hf -1.31 2.24 -2.66", "Hf -3.06 -0.83 -2.55", "Hf 4.09 -0.85 -2.58", "Hf 2.24 -3.96 -2.59", "Hf -1.32 -3.95 -2.58", "Hf 2.29 2.26 -2.57"]}, "heaped": {"shape": "three-dimensional", "raised_atoms": 1, "distances_between_neighbours_ang": [2.56, 2.83, 2.83, 3.0, 3.0, 3.02], "each_atom's_nearest_in_the_slab_ang": ["S 2.34, S 2.34, S 2.55", "S 2.32, S 2.33, S 2.52", "S 2.32, S 2.33, S 2.52", "S 3.84"], "heights_over_the_clean_slab's_highest_atom_but_H_ang": [1.06, 1.01, 1.01, 3.14], "largest_move_of_a_slab_atom_but_H_ang": 0.27, "bader_charge_e": 3.01, "atoms'_Hirshfeld_moments_muB": [0.1, -0.3, -0.3, 2.0], "moment_of_the_cell_muB": 2.0, "highest_filled_and_lowest_empty_level_on_the_mesh_from_the_vacuum_eV": [-3.92, -3.83], "binding_within_the_cluster_lifted_off_and_frozen_eV": 5.95, "binding_of_that_frozen_cluster_to_the_slab_eV": 9.43, "distance_to_its_periodic_image_ang": 11.5, "atoms_from_its_middle_ang": ["Ti -1.45 -0.84 -0.49", "Ti 1.55 -0.85 -0.55", "Ti 0.04 1.77 -0.55", "Ti -0.15 -0.09 1.58"], "nearest_slab_atoms_ang": ["S -1.97 1.18 -1.55", "S 0.04 -2.30 -1.55", "S 2.09 1.21 -1.49", "S 0.04 4.12 -1.45", "S 3.58 -2.03 -1.45", "S -3.49 -2.02 -1.46", "Hf 0.11 0.06 -2.96", "Hf 1.86 3.13 -3.06", "Hf 3.65 0.05 -3.06"]}}, "states_in_HSE06+D3(BJ)": {"flat": {"moment_of_the_cell_muB": 4.0, "highest_filled_and_lowest_empty_level_on_the_mesh_from_the_vacuum_eV": [-4.08, -3.61]}, "heaped": {"moment_of_the_cell_muB": 2.0, "highest_filled_and_lowest_empty_level_on_the_mesh_from_the_vacuum_eV": [-3.81, -3.59]}, "clean slab": {"band_edges_from_the_vacuum_on_a_3x3_mesh_through_Gamma_eV": [-7.02, -4.89]}, "D3's_part_of_heaped_less_flat_which_can_jump_with_coordination_eV": 0.21}, "lone_adatom": {"binding_against_the_free_atom_eV": {"r²SCAN+rVV10": 4.15, "PBEsol": 5.33, "rev-vdW-DF2": 4.69, "HSE06+D3(BJ)": 3.99}, "in_r²SCAN+rVV10": {"each_atom's_nearest_in_the_slab_ang": ["S 2.35, S 2.35, S 2.35"], "heights_over_the_clean_slab's_highest_atom_but_H_ang": [0.93], "largest_move_of_a_slab_atom_but_H_ang": 0.09, "bader_charge_e": 1.32, "atoms'_Hirshfeld_moments_muB": [1.6], "moment_of_the_cell_muB": 2.0, "work_function_eV": 4.61}}, "free_atom's_unpaired_electrons": {"r²SCAN+rVV10": 4.0, "PBEsol": 4.0, "rev-vdW-DF2": 3.5, "HSE06+D3(BJ)": 2.0}, "bulk_metal_cohesive_energy_eV": {"r²SCAN+rVV10": 4.87, "PBEsol": 5.82, "rev-vdW-DF2": 5.38}, "clean_slab_in_r²SCAN+rVV10": {"band_edges_from_the_vacuum_on_a_3x3_mesh_through_Gamma_eV": [-6.71, -5.08]}, "other_runs": "Those of the lone adatom, the clean slab and the other references are in this pair's record of two atoms, and each smaller cluster's in its own.", "run_times": ["relaxations with a learned potential, and not DFT, 5 runs (52 atoms): 1 to 5 s each on one shared H100.", "search for a cluster's structures on the learned potential PET-MAD-S v1.6.0 (52 atoms): 181 s on 8 vCPUs (Intel Xeon).", "search for a cluster's structures on the learned potential PET-OMat-S v1.0.0 (52 atoms): 151 s on 8 vCPUs (Intel Xeon).", "r²SCAN+rVV10 points of a first look at a cluster, in the DFT code, 9 runs (52 atoms): 164 to 1,453 s each on 8 vCPUs (AMD EPYC, AMD EPYC 9755, Intel Xeon).", "r²SCAN+rVV10 points of a first look at a cluster (first steps chosen on PET-OMat-S v1.0.0, corrected to them), in the DFT code, 5 runs (52 atoms): 211 to 578 s each on 8 vCPUs (AMD EPYC, AMD EPYC 9755, Intel Xeon).", "r²SCAN+rVV10 points of a first look at a cluster (first steps chosen on PET-MAD-S v1.6.0, corrected to them), in the DFT code, 3 runs (52 atoms): 204 to 545 s each on 8 vCPUs (AMD EPYC, Intel Xeon).", "r²SCAN+rVV10 points that relax a cluster (first steps chosen on PET-MAD-S v1.6.0, corrected to them), in the DFT code, 2 runs (52 atoms): 267 to 631 s each on 8 vCPUs (Intel Xeon).", "r²SCAN+rVV10 points that relax a cluster, in the DFT code, 3 runs (52 atoms): 186 to 1,027 s each on 8 vCPUs (AMD EPYC 9755, Intel Xeon).", "r²SCAN+rVV10 points that relax a cluster (first steps chosen on PET-OMat-S v1.0.0, corrected to them), in the DFT code, 3 runs (52 atoms): 94 to 1,077 s each on 8 vCPUs (AMD EPYC, AMD EPYC 9755).", "r²SCAN+rVV10 points that relax a cluster, with the search for lower states, in the DFT code, 3 runs (52 atoms): 1,166 to 1,948 s each on 16 vCPUs (Intel Xeon, Intel Xeon 6975P-C).", "r²SCAN+rVV10 points that relax a cluster, with the search for lower states (first steps chosen on PET-MAD-S v1.6.0, corrected to them), in the DFT code (52 atoms): 1,287 s on 16 vCPUs (Intel Xeon).", "r²SCAN+rVV10 points that relax a cluster, with the search for lower states (first steps chosen on PET-OMat-S v1.0.0, corrected to them), in the DFT code, 2 runs (52 atoms): 1,064 to 2,149 s each on 16 vCPUs (AMD EPYC, Intel Xeon 6975P-C).", "PBEsol points that relax a cluster, with the search for lower states (first steps chosen on PET-OMat-S v1.0.0, corrected to them), in the DFT code (52 atoms): 485 s on 16 vCPUs (Intel Xeon 6975P-C).", "rev-vdW-DF2 points that relax a cluster, with the search for lower states (first steps chosen on PET-OMat-S v1.0.0, corrected to them), in the DFT code (52 atoms): 644 s on 16 vCPUs (Intel Xeon 6975P-C).", "HSE06+D3(BJ) single point of a cluster on its slab, with the search for lower states, in the DFT code, 2 runs (52 atoms): 2,648 to 2,842 s each on 32 vCPUs (AMD EPYC).", "r²SCAN+rVV10 single points of a cluster lifted off its slab, with the search for lower states, in the DFT code, 2 runs (4 atoms): 849 to 971 s each on 8 vCPUs (AMD EPYC 9755).", "PBEsol points that relax a cluster, with the search for lower states (first steps chosen on PET-MAD-S v1.6.0, corrected to them), in the DFT code (52 atoms): 449 s on 16 vCPUs (AMD EPYC 9755).", "rev-vdW-DF2 points that relax a cluster, with the search for lower states (first steps chosen on PET-MAD-S v1.6.0, corrected to them), in the DFT code (52 atoms): 300 s on 16 vCPUs (Intel Xeon 6975P-C)."]}